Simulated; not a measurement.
{"formula": "Ba2EuB6O12", "space_group": "R-3", "property": "orbital make-up of the electronic states", "method": {"name": "r²SCAN, with Löwdin's projections of the states", "program": "our DFT code", "known_error": "In our tests on 61 crystals, our DFT code and VASP agreed within 0.05 eV on a centre and 1 point on a share nine times in ten, but another choice of orbitals often changes a share by 10 to 60% of itself, and typically moves a centre by 0.1 eV, or by 0.3 for an early metal's d and 0.7 for a metal's p."}, "notes": ["Our DFT code projects the states on free atoms' orbitals, made orthogonal by Löwdin's method, and our own script averages over energy, so counts and shares are approximate.", "A shell's centre is the mean energy of the middle 80% of its filled states, over all its element's atoms, and its marks are the means around their 10% and 90% points. Its count includes its share of the bonds, so a formally empty shell has one too.", "Energies are from the valence-band top, and states are counted down to −12 eV, or −17 for Ba 5p. A shell may have gaps between its marks, so its centre is a mean and needn't be a level. Weight in a distant band can pull a mark far out, and the centre too.", "The shares of the highest filled and the lowest empty state are means over any states that are degenerate with them. Those within 0.3 eV can differ, since a flatter band nearby can outweigh that state.", "The empty d shell of Ba is projected on for the shares, and not for the counts.", "The d shells of Ba and Eu are wide enough to take in part of the neighbours' states, so their weight in the filled states can be too high.", "These states are calculated without spin–orbit coupling, which would split Ba 5p and Eu 4f.", "The remaining notes are on the crystal's structure and ground state.", "r²SCAN can make the volume of a compound of divalent Eu 5% too small.", "r²SCAN puts europium's filled 4f states too high, so the real gap may be much wider than r²SCAN's.", "r²SCAN can choose the wrong magnetic order, or give one to a crystal that really has none."], "caution": "Some of these results are doubtful; see the notes after them.", "values": {"filled_shells": {"Ba 5p": {"electrons_per_atom": 5.9, "centre_eV": -15.1, "lower_mark_eV": -15.2, "upper_mark_eV": -14.2}, "Eu 5d": {"electrons_per_atom": 0.7, "centre_eV": -7.29, "lower_mark_eV": -9.1, "upper_mark_eV": -5.7}, "Eu 4f": {"electrons_per_atom": 7.0, "centre_eV": -0.08, "lower_mark_eV": -0.1, "upper_mark_eV": 0.0}, "B 2p": {"electrons_per_atom": 0.9, "centre_eV": -9.27, "lower_mark_eV": -11.9, "upper_mark_eV": -6.8}, "O 2p": {"electrons_per_atom": 4.4, "centre_eV": -7.25, "lower_mark_eV": -10.2, "upper_mark_eV": -5.7}}, "shares_within_0.3_eV_of_the_valence_band_top_percent": {"Eu 4f": 98, "O 2p": 1}, "shares_within_0.3_eV_of_the_conduction_band_bottom_percent": {"Eu 5d": 8, "Ba 5d": 6, "O 2p": 2, "B 2p": 2, "the rest": 82}, "shares_of_the_highest_filled_state_percent": {"Eu 4f": 97, "O 2p": 1, "the rest": 1}, "shares_of_the_lowest_empty_state_percent": {"Eu 5d": 8, "Ba 5d": 4, "B 2p": 1, "O 2p": 1, "the rest": 85}, "other_spins_edge_below_the_valence_band_top_eV": 5.14, "other_spins_edge_above_the_conduction_band_bottom_eV": 0.09, "top_and_bottom_have_opposite_spins": false}, "structure": {"cell": {"a": 7.213, "c": 18.465}, "sites": [["Ba", "6c", 0, 0, 0.2046], ["Eu", "3a", 0, 0, 0], ["B", "18f", 0.0407, 0.2147, 0.5806], ["O", "18f", -0.0048, 0.7404, 0.0907], ["O", "18f", 0.0391, 0.2079, 0.4173]], "relaxed_in": "r²SCAN", "starting_structure": "a guess, made by putting other elements into another crystal's structure, and relaxing or resizing it with learned potentials"}, "ground_state": {"method": "r²SCAN", "program": "our DFT code", "energy_above_hull_meV_per_atom": 4, "magnetic_order": "ferromagnetic", "kind_of_order_is_decided_in_this_method": false}, "notes_on_the_results": {"notes": ["What a shell has below the lowest energy that is counted, as in the 2s bands of N, O and F, is left out, so its count can be short. That limit may run through a band here, so the marks and centres of B 2p and O 2p may depend on it.", "The highest energy at which Ba 5p holds most of the states is −14.99 eV, and the next band begins 2.15 eV above that.", "The rest of the states lies in shells that aren't named, such as most elements' outer s, or in no orbital, as between the atoms. At the conduction-band bottom it is so large that the named shells are a poor description. Most metals' empty p shells aren't projected on, so their neighbours' counts and shares take in part of that weight.", "The remaining notes are on the crystal's structure and ground state.", "The magnetic order is undecided, since the lowest states are too close to rank with confidence. The spins lie 7.2 Å or more apart and hardly couple, so they would be paramagnetic at all but the lowest temperatures."]}, "run_times": {"this_property": ["Our DFT code, r²SCAN single point with density of states, 2 runs (21 atoms, 5×5×5 k-mesh, 10×10×10 k-mesh for the density of states, spin-polarised): 2.1 to 2.2 min each on 16 vCPUs (Intel Xeon).", "Of these, the runs added for the analysis of the shells (methods run: r²SCAN) used 34 vCPU-minutes.", "Of these, the runs added for the analysis of the band edges (methods run: r²SCAN) used 36 vCPU-minutes.", "A calculation may also rest on runs that weren't added for it."]}}